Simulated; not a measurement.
{"title": "Ordered monolayers of R–OH (R = butyl) on bare β-Ga₂O₃(010), rebuilt into ridges", "method": "Plane-wave PAW DFT in VASP 6.6.1, at 0 K with no vibrations. rev-vdW-DF2 relaxed the structures, and r²SCAN+rVV10, optB88-vdW and BEEF-vdW are single points on those. The three vdW-DFs use VASP's recommended PAW datasets at 500 eV, and r²SCAN+rVV10 harder ones at 600 eV. The single points have real-space projectors, a dipole correction and on a metal a finer mesh of k-points than the relaxations. Smearing is Gaussian, of 0.15 eV on a metal and otherwise 0.03, and energies are extrapolated to none. At each density, rigid molecules with extended chains were packed from random starts, the learned potential PET-MAD-S with D3 relaxed and varied the best of those, and DFT relaxed the lowest few. The free molecule is the lowest of up to four conformers, with its chain extended. A second search on the potential began from the lowest arrangements of the heads and their protons that it had found with ethyl tails.", "known_errors": "This kind of calculation missed our marks against measured monolayers, each of which was compared at its measured density, or else at the one with the lowest energy per molecule. For 33 layers the change of work function was off by 0.5 to 0.6 eV (69 to 87%, by the functional), mostly too negative, which is about as poor as guessing one value. Only 8 of those were measured from a clean face, and there rev-vdW-DF2 was off by 0.4 eV (56%). The tilts of 22 were off by 23° (109%), mostly too large. The thicknesses of 13 were off by 18%, and the densities of 18 by 19%, both mostly too small. The energies are unchecked. A second, harder search of 55 random layers found a packing over 0.1 eV lower for 3 of them, by up to 0.3 eV (16%). It moved their changes of work function, which depend strongly on the packing, by about 0.14 eV (12%) on average, and by up to 1.6 eV. Finer k-points moved 16 layers' energies by at most 0.02 eV (0.3% on average). The layer is a perfect crystal with at most three molecules in its cell, on a perfect face. So small a cell can space the heads unevenly, which overstates a layer's crowding. A real layer has disordered chains, domains and pinholes, and may rebuild the face, as thiolates do on Cu, Ag and Au by binding adatoms. The search started from the stated form of the head, with acidic protons free to move, so another form may be lower. No barrier to forming the layer, or to its falling apart, was calculated. The energies leave out the entropy that a gas loses on binding, and any solvent, so they don't by themselves say which density forms. ", "face": {"name": "bare β-Ga₂O₃(010), rebuilt into ridges", "made": "The slab was cut from the bulk crystal, with 6 planes, of which the lowest 2 are held. Its back is bare and relaxed. A wide search with a learned potential then found this form, in which a quarter of the top plane's Ga, each with two O, have moved on top of the rest, in rows, so that no Ga on that side has only three O. In rev-vdW-DF2, in our DFT code and a larger cell, it's 0.9 eV per nm² lower than the relaxed cut. It keeps the lattice constants of r²SCAN+rVV10, and was relaxed again in each layer's own cell.", "caveat": "A layer may bind the face as it was cut so much more strongly as to undo this form, which the search didn't try."}, "molecule": {"formula": "C₄H₁₀O", "smiles": "OCCCC", "R": "butyl"}, "equation": "R–OH → RO* + H*", "notation": "* marks what is on the face, and a negative energy is downhill from the clean face and the gas. The H* is on one of the face's anions. A tilt is from the face's normal, and the thickness runs from the clean face's highest atom to each molecule's highest, both other than H, and is averaged over the cell's molecules. The change of work function is that of the vacuum level over the face, against that under the slab. It leaves out band bending.", "layers": [{"molecules_per_nm²": 4.37, "area_per_molecule_Å²": 22.9, "molecules_in_the_cell": 3, "k_points": "2×3", "energy_of_the_equation_per_molecule_eV": {"rev-vdW-DF2": -1.78, "r²SCAN+rVV10": -2.0, "optB88-vdW": -1.98, "BEEF-vdW": -1.48}, "energy_per_area_in_rev-vdW-DF2_eV_per_nm²": -7.8, "change_of_work_function_eV": {"rev-vdW-DF2": -1.62, "r²SCAN+rVV10": -1.62, "optB88-vdW": -1.63, "BEEF-vdW": -1.59}, "tilt_of_each_tail_degrees": [46, 57, 45], "thickness_Å": 4.0, "gauche_bonds_within_the_cell's_tails": 0, "each_molecule's_bonds_to_the_face_Å": ["O–Ga 1.87, O–Ga 2.04", "O–Ga 1.86", "O–Ga 1.81"], "packings_relaxed_with_the_potential": 480, "DFT's_other_packings_above_it_eV_per_molecule": [0.13, 0.16, 0.25], "notes_on_the_results": {"doubts": ["One of the face's O has moved by 3.3 Å under the layer, and the values include that change of the face."]}}, {"molecules_per_nm²": 2.91, "area_per_molecule_Å²": 34.4, "molecules_in_the_cell": 2, "k_points": "2×3", "energy_of_the_equation_per_molecule_eV": {"rev-vdW-DF2": -1.83, "r²SCAN+rVV10": -2.09, "optB88-vdW": -2.03, "BEEF-vdW": -1.58}, "energy_per_area_in_rev-vdW-DF2_eV_per_nm²": -5.3, "change_of_work_function_eV": {"rev-vdW-DF2": -1.02, "r²SCAN+rVV10": -1.0, "optB88-vdW": -1.01, "BEEF-vdW": -0.96}, "tilt_of_each_tail_degrees": [51, 55], "thickness_Å": 3.0, "gauche_bonds_within_the_cell's_tails": 0, "each_molecule's_bonds_to_the_face_Å": ["O–Ga 1.90, O–Ga 2.02", "O–Ga 1.82"], "packings_relaxed_with_the_potential": 432, "DFT's_other_packings_above_it_eV_per_molecule": [0.02, 0.05, 0.13], "notes_on_the_results": {"doubts": ["One of the face's O has moved by 2.7 Å under the layer, and the values include that change of the face."]}}, {"molecules_per_nm²": 1.46, "area_per_molecule_Å²": 68.7, "molecules_in_the_cell": 1, "k_points": "2×3", "energy_of_the_equation_per_molecule_eV": {"rev-vdW-DF2": -2.3, "r²SCAN+rVV10": -2.67, "optB88-vdW": -2.51, "BEEF-vdW": -1.85}, "energy_per_area_in_rev-vdW-DF2_eV_per_nm²": -3.4, "change_of_work_function_eV": {"rev-vdW-DF2": -1.26, "r²SCAN+rVV10": -1.29, "optB88-vdW": -1.26, "BEEF-vdW": -1.25}, "tilt_of_each_tail_degrees": [61], "thickness_Å": 1.6, "gauche_bonds_within_the_cell's_tails": 0, "each_molecule's_bonds_to_the_face_Å": ["O–Ga 1.94, O–Ga 2.00"], "packings_relaxed_with_the_potential": 220, "DFT's_other_packings_above_it_eV_per_molecule": [0.06, 0.13], "notes_on_the_results": {"doubts": ["One of the face's Ga has moved by 1.2 Å under the layer, and the values include that change of the face."]}}], "between_the_densities": {"molecules_per_nm²_with_the_lowest_energy_per_molecule": {"rev-vdW-DF2": 1.46, "r²SCAN+rVV10": 1.46, "optB88-vdW": 1.46, "BEEF-vdW": 1.46}, "one_density_is_within_0.05_eV_of_the_lowest_in_every_method": true, "energy_of_each_added_molecule_eV": {"from 1.46 to 2.91 per nm²": {"rev-vdW-DF2": -1.4, "r²SCAN+rVV10": -1.5, "optB88-vdW": -1.5, "BEEF-vdW": -1.3}, "from 2.91 to 4.37 per nm²": {"rev-vdW-DF2": -1.7, "r²SCAN+rVV10": -1.8, "optB88-vdW": -1.9, "BEEF-vdW": -1.3}}, "note": "An added molecule's energy is a small difference between two layers, which magnifies their errors several times."}, "structure_of_one_layer": {"molecules_per_nm²": 4.37, "cell_Å": [[2.884, 11.854, 0.0], [-5.797, 0.0, 0.0], [0.0, 0.0, 36.0]], "atoms_Å": ["Ga -2.88 7.38 1.37 held", "Ga -0.05 4.48 1.37 held", "Ga 1.46 10.06 1.40 held", "Ga -4.38 1.80 1.40 held", "O -1.26 7.88 1.00 held", "O -1.66 3.98 1.00 held", "O 1.37 8.22 1.04 held", "O -4.30 3.64 1.04 held", "O -4.34 0.07 1.01 held", "O 1.42 11.79 1.01 held", "Ga -1.46 0.98 2.49 held", "Ga -1.47 10.88 2.49 held", "Ga -2.79 4.06 2.47 held", "Ga -0.13 7.80 2.47 held", "O 0.07 2.01 2.72 held", "O -2.99 9.85 2.72 held", "O -2.98 2.07 2.68 held", "O 0.05 9.79 2.68 held", "O 0.10 5.85 2.57 held", "O -3.03 6.01 2.57 held", "Ga -2.93 6.91 4.22", "Ga -0.04 4.90 4.23", "Ga 1.55 9.96 4.20", "Ga -4.48 1.92 4.28", "O -1.31 7.78 4.09", "O -1.69 4.11 4.16", "O 1.30 7.96 4.14", "O -4.25 3.90 4.17", "O -1.43 11.84 4.14", "O -1.50 0.03 4.14", "Ga -1.50 1.05 5.70", "Ga -1.44 10.86 5.71", "Ga -2.87 4.05 5.76", "Ga -0.12 7.82 5.60", "O 0.10 1.96 5.75", "O -3.06 2.08 5.73", "O 0.13 9.80 5.65", "O 0.04 5.92 5.77", "O -2.94 5.98 5.82", "Ga -2.83 7.03 7.34", "Ga 0.07 4.96 7.37", "Ga 1.54 10.03 7.07", "Ga -4.55 1.94 7.35", "O -1.29 8.00 7.19", "O -1.56 4.05 7.27", "O -1.54 11.78 7.30", "Ga -1.82 2.89 8.70", "Ga -3.21 -0.27 8.75", "Ga -1.35 6.01 10.26", "Ga 0.00 8.10 8.60", "O -4.26 3.86 7.26", "O 0.06 6.06 8.92", "O -2.90 6.31 9.08", "O 1.38 7.99 7.20", "O -3.00 9.85 5.69", "O -1.58 0.03 7.25", "O -3.21 1.69 8.80", "O -0.28 1.79 8.61", "O 0.65 9.90 8.71", "O -0.92 8.03 10.20", "O -1.65 4.00 10.20", "C -1.81 3.26 11.45", "C -3.24 3.32 11.97", "C -3.33 2.80 13.41", "C -4.74 2.87 13.98", "H -1.12 3.70 12.18", "H -1.50 2.21 11.27", "H -3.57 4.38 11.95", "H -3.91 2.75 11.30", "H -2.96 1.75 13.45", "H -2.64 3.39 14.04", "H -5.13 3.90 13.94", "H -4.78 2.53 15.02", "H -5.43 2.23 13.39", "O -4.06 -0.93 10.26", "C -4.98 -0.22 11.10", "C -6.00 -1.20 11.67", "C -7.08 -0.52 12.51", "C -8.01 -1.53 13.19", "H -5.49 0.58 10.53", "H -4.43 0.27 11.93", "H -6.48 -1.74 10.83", "H -5.47 -1.94 12.29", "H -6.61 0.13 13.28", "H -7.68 0.14 11.86", "H -8.49 -2.17 12.43", "H -8.81 -1.03 13.76", "H -7.46 -2.18 13.88", "O -1.47 5.93 12.06", "C -1.10 6.98 12.96", "C -1.55 6.59 14.36", "C -3.07 6.53 14.51", "C -3.51 6.03 15.89", "H -1.59 7.94 12.67", "H -0.01 7.15 12.94", "H -1.11 5.61 14.61", "H -1.14 7.32 15.08", "H -3.49 7.53 14.32", "H -3.49 5.87 13.73", "H -3.15 5.01 16.08", "H -4.61 6.02 15.98", "H -3.12 6.68 16.69", "H -0.67 0.93 8.24", "H -1.21 8.94 10.48", "H -3.80 5.94 9.30"]}, "run_times": ["rev-vdW-DF2 relaxation of a molecule in VASP, with the learned potential PET-MAD-S choosing the steps, 2 runs (15 atoms): 256 to 331 s each on 32 vCPUs (AMD EPYC).", "single points of a molecule in VASP, in rev-vdW-DF2, optB88-vdW, BEEF-vdW (15 atoms): 272 s on 32 vCPUs (AMD EPYC).", "single points of a molecule in VASP, in r²SCAN+rVV10 (15 atoms): 201 s on 32 vCPUs (AMD EPYC).", "search over packings with the learned potential PET-MAD-S and D3, 37 runs (78 to 105 atoms): 425 to 1,494 s each on 32 vCPUs (AMD EPYC, Intel Xeon).", "rev-vdW-DF2 relaxation in VASP, with the learned potential PET-MAD-S choosing the steps, 15 runs (60 to 105 atoms): 407 to 2,354 s each on 32 vCPUs (AMD EPYC, Intel Xeon).", "single points in VASP, in rev-vdW-DF2, optB88-vdW, BEEF-vdW, 4 runs (60 to 105 atoms): 727 to 1,898 s each on 32 vCPUs (AMD EPYC, Intel Xeon).", "single points in VASP, in r²SCAN+rVV10, 4 runs (60 to 105 atoms): 2,122 to 3,036 s each on 32 vCPUs (AMD EPYC, Intel Xeon).", "single points in VASP, in rev-vdW-DF2, with spin, 3 runs (75 to 105 atoms): 479 to 823 s each on 32 vCPUs (AMD EPYC, Intel Xeon).", "search over packings with the learned potential PET-MAD-S and D3, 19 runs (69 to 75 atoms): 197 to 383 s each on 16 vCPUs (AMD EPYC, Intel Xeon)."]}